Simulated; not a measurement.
{"series": "Ordered monolayers: R = dodecyl; bare Ta(110); 4.35 molecules per nm²", "what_changes": "the head", "about": "These values are gathered from the members' own records, and the series may have further members that aren't given here. A pair of members is compared in the methods that have both. The methods disagree on it if two put it in opposite orders, each by more than any stated margin, and it's otherwise too close to tell if one is within that margin. Signs are counted likewise. A percentage is null where the mean size is within the margin. Agreement between methods doesn't show that they're right.", "quantities": [{"quantity": "the energy of the equation, per molecule, in eV", "methods_and_checks": ["Plane-wave PAW DFT in VASP 6.6.1, at 0 K with no vibrations. rev-vdW-DF2 relaxed the structures, and r²SCAN+rVV10, optB88-vdW and BEEF-vdW are single points on those. These calculations missed our marks against measured monolayers, as their changes of work function are off by 69 to 87%, mostly too negative, and their energies are unchecked. A second, harder search of 55 random layers found a packing over 0.1 eV lower for 3 of them, by up to 0.3 eV (16%). It moved their changes of work function, which depend strongly on the packing, by about 0.14 eV (12%) on average, and by up to 1.6 eV."], "members": [{"member": "R–COOH → RCOO* + ½ H₂", "note": "A carboxylate has bent over, and binds through its carbon too, with two single C–O bonds. Its dipole is unlike the upright form's.", "rev-vdW-DF2": -4.24, "r²SCAN+rVV10": -4.64, "optB88-vdW": -4.64, "BEEF-vdW": -3.6}, {"member": "R–C≡CH → RCC* + ½ H₂", "rev-vdW-DF2": -4.86, "r²SCAN+rVV10": -5.26, "optB88-vdW": -5.09, "BEEF-vdW": -4.41}, {"member": "R–NH₂ → RNH₂*", "rev-vdW-DF2": -1.9, "r²SCAN+rVV10": -1.97, "optB88-vdW": -2.29, "BEEF-vdW": -1.58}, {"member": "R–OH → RO* + ½ H₂", "rev-vdW-DF2": -3.13, "r²SCAN+rVV10": -3.32, "optB88-vdW": -3.54, "BEEF-vdW": -2.73}, {"member": "R–PO(OH)₂ → RPO₃* + H₂", "rev-vdW-DF2": -4.72, "r²SCAN+rVV10": -5.04, "optB88-vdW": -5.29, "BEEF-vdW": -4.38}, {"member": "R–PO(OH)₂ → RPO₃H* + ½ H₂", "rev-vdW-DF2": -3.96, "r²SCAN+rVV10": -4.19, "optB88-vdW": -4.53, "BEEF-vdW": -3.5}, {"member": "R–SH → RS* + ½ H₂", "rev-vdW-DF2": -3.68, "r²SCAN+rVV10": -3.96, "optB88-vdW": -3.98, "BEEF-vdW": -3.31}, {"member": "R–SO₃H → RSO₃* + ½ H₂", "rev-vdW-DF2": -3.38, "r²SCAN+rVV10": -3.61, "optB88-vdW": -3.9, "BEEF-vdW": -3.02}], "agreement": {"margin": 0.1, "all methods": {"on_each_member's_sign": {"agree": 8, "disagree": 0}, "on_each_pair's_order": {"agree": 25, "disagree": 1, "too_close_to_tell": 2}}, "r²SCAN+rVV10 against rev-vdW-DF2": {"on_each_member's_sign": {"agree": 8, "disagree": 0}, "on_each_pair's_order": {"agree": 28, "disagree": 0}, "mean_difference": -0.265, "mean_absolute_difference_as_percent_of_the_mean_size": 7.1, "mean_absolute_difference_in_changes_between_members_as_percent_of_their_mean_size": 11.7}, "optB88-vdW against rev-vdW-DF2": {"on_each_member's_sign": {"agree": 8, "disagree": 0}, "on_each_pair's_order": {"agree": 26, "disagree": 1, "too_close_to_tell": 1}, "mean_difference": -0.424, "mean_absolute_difference_as_percent_of_the_mean_size": 11.3, "mean_absolute_difference_in_changes_between_members_as_percent_of_their_mean_size": 13.1}, "BEEF-vdW against rev-vdW-DF2": {"on_each_member's_sign": {"agree": 8, "disagree": 0}, "on_each_pair's_order": {"agree": 26, "disagree": 0, "too_close_to_tell": 2}, "mean_difference": 0.417, "mean_absolute_difference_as_percent_of_the_mean_size": 11.2, "mean_absolute_difference_in_changes_between_members_as_percent_of_their_mean_size": 10.0}}}, {"quantity": "the change of work function, in eV", "methods_and_checks": ["Plane-wave PAW DFT in VASP 6.6.1, at 0 K with no vibrations. rev-vdW-DF2 relaxed the structures, and r²SCAN+rVV10, optB88-vdW and BEEF-vdW are single points on those. These calculations missed our marks against measured monolayers, as their changes of work function are off by 69 to 87%, mostly too negative, and their energies are unchecked. A second, harder search of 55 random layers found a packing over 0.1 eV lower for 3 of them, by up to 0.3 eV (16%). It moved their changes of work function, which depend strongly on the packing, by about 0.14 eV (12%) on average, and by up to 1.6 eV."], "members": [{"member": "R–COOH → RCOO* + ½ H₂", "note": "A carboxylate has bent over, and binds through its carbon too, with two single C–O bonds. Its dipole is unlike the upright form's.", "rev-vdW-DF2": -1.61, "r²SCAN+rVV10": -1.8, "optB88-vdW": -1.54, "BEEF-vdW": -1.52}, {"member": "R–C≡CH → RCC* + ½ H₂", "rev-vdW-DF2": -0.94, "r²SCAN+rVV10": -1.06, "optB88-vdW": -0.89, "BEEF-vdW": -0.85}, {"member": "R–NH₂ → RNH₂*", "rev-vdW-DF2": -2.82, "r²SCAN+rVV10": -3.04, "optB88-vdW": -2.83, "BEEF-vdW": -2.81}, {"member": "R–OH → RO* + ½ H₂", "rev-vdW-DF2": -2.3, "r²SCAN+rVV10": -2.46, "optB88-vdW": -2.28, "BEEF-vdW": -2.26}, {"member": "R–PO(OH)₂ → RPO₃* + H₂", "rev-vdW-DF2": -2.16, "r²SCAN+rVV10": -2.36, "optB88-vdW": -2.11, "BEEF-vdW": -2.05}, {"member": "R–PO(OH)₂ → RPO₃H* + ½ H₂", "rev-vdW-DF2": -2.46, "r²SCAN+rVV10": -2.66, "optB88-vdW": -2.43, "BEEF-vdW": -2.39}, {"member": "R–SH → RS* + ½ H₂", "rev-vdW-DF2": -2.42, "r²SCAN+rVV10": -2.59, "optB88-vdW": -2.38, "BEEF-vdW": -2.33}, {"member": "R–SO₃H → RSO₃* + ½ H₂", "rev-vdW-DF2": -3.47, "r²SCAN+rVV10": -3.73, "optB88-vdW": -3.42, "BEEF-vdW": -3.23}], "agreement": {"margin": 0.3, "all methods": {"on_each_member's_sign": {"agree": 8, "disagree": 0}, "on_each_pair's_order": {"agree": 22, "disagree": 0, "too_close_to_tell": 6}}, "r²SCAN+rVV10 against rev-vdW-DF2": {"on_each_member's_sign": {"agree": 8, "disagree": 0}, "on_each_pair's_order": {"agree": 22, "disagree": 0, "too_close_to_tell": 6}, "mean_difference": -0.19, "mean_absolute_difference_as_percent_of_the_mean_size": 8.4, "mean_absolute_difference_in_changes_between_members_as_percent_of_their_mean_size": 5.6}, "optB88-vdW against rev-vdW-DF2": {"on_each_member's_sign": {"agree": 8, "disagree": 0}, "on_each_pair's_order": {"agree": 22, "disagree": 0, "too_close_to_tell": 6}, "mean_difference": 0.0375, "mean_absolute_difference_as_percent_of_the_mean_size": 1.8, "mean_absolute_difference_in_changes_between_members_as_percent_of_their_mean_size": 3.1}, "BEEF-vdW against rev-vdW-DF2": {"on_each_member's_sign": {"agree": 8, "disagree": 0}, "on_each_pair's_order": {"agree": 22, "disagree": 0, "too_close_to_tell": 6}, "mean_difference": 0.0925, "mean_absolute_difference_as_percent_of_the_mean_size": 4.1, "mean_absolute_difference_in_changes_between_members_as_percent_of_their_mean_size": 8.2}}}]}